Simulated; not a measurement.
{"formula": "La2GdSbO7", "space_group": "Imma", "property": "magnetic ordering temperature, exchange couplings and magnons", "method": {"name": "r²SCAN fit to collinear orders' energies, with a classical Monte Carlo", "program": "The DFT code and UppASD 6.0.2", "known_error": "Our tests had too few crystals with such spins to give its error."}, "notes": ["These values belong to the calculated collinear order, which may well not be the real one, and another order would have others.", "The couplings are from the energies of collinear orders, with the relaxed crystal held. 14 runs were made, in cells of up to 44 atoms. The k-meshes have 18 to 27 points.", "The magnons are from linear spin-wave theory without anisotropy.", "The Curie–Weiss temperature is much rougher than an ordering temperature, and can have the wrong sign where couplings compete.", "A coupling's neighbours are the number of such pairs that an atom of its first site has, on average.", "With the same couplings, quantum spins S would have mean-field and Curie–Weiss temperatures (S + 1)/S times as large as these classical ones.", "The model leaves out the spins' dipolar energy, which matters where they order at a few kelvin.", "The values leave out spin–orbit coupling.", "The remaining notes are on the crystal's structure and ground state.", "The gap in r²SCAN is typically 20 to 30% too narrow, by our tests.", "r²SCAN can choose the wrong magnetic order, or give one to a crystal that really has none."], "caution": "Some of these results are doubtful; see the notes after them.", "structure": {"cell": {"a": 7.663, "b": 7.784, "c": 10.943}, "sites": [["La", "4a", 0, 0, 0], ["La", "4c", 0.25, 0.25, 0.25], ["Gd", "4d", 0.25, 0.25, 0.75], ["Sb", "4b", 0, 0, 0.5], ["O", "4e", 0, 0.25, 0.13], ["O", "4e", 0, 0.25, 0.4477], ["O", "4e", 0, 0.25, 0.861], ["O", "16j", 0.1897, 0.0216, 0.6228]], "relaxed_in": "r²SCAN", "starting_structure": "a guess, made by putting other elements into another crystal's structure, and relaxing or resizing it with learned potentials"}, "values": {"neel_temperature_K": null, "mean_field_temperature_K": 2.1, "curie_weiss_temperature_K": -2.1, "model_keeps_the_order": true, "magnon_bandwidth_meV": 0.15, "fastest_magnon_speed_km_per_s": 0.089, "slowest_magnon_speed_km_per_s": 0.01, "mean_spins_with_what_they_induce_μB": {"Gd": 7.0}, "chief_couplings": [{"pair": "Gd–Gd", "distance_Å": 3.83, "neighbours": 2, "spins": "opposed", "J_meV": -0.27}, {"pair": "Gd–Gd", "distance_Å": 6.71, "neighbours": 4, "spins": "opposed", "J_meV": 0.0}]}, "ground_state": {"method": "r²SCAN", "program": "dft", "energy_above_hull_meV_per_atom": 4, "magnetic_order": "antiferromagnetic"}, "notes_on_the_results": {"notes": ["They are fitted to E = −Σ J e·e over pairs of unit vectors, so a positive J favours parallel spins. There are 6 couplings, out to 7.8 Å, which take in those of longer bonds. Of the couplings, 4 are too small to tell from none, and taken as none. The fit misses the energies by 0.00 meV per spin, where those energies span 0.54 meV per spin.", "All of one atom's couplings add up to: Gd +0.54 meV. In such a sum each counts as positive where it favours this order. In the model, parallel spins lie 0.54 meV per spin above this order, with the structure held.", "In the model this order is stable against every small turn, so no spiral, canting or other order lies lower.", "In a classical Monte Carlo (UppASD) it orders at 0.37 K, against 2.1 K in mean field. Its couplings of over a twentieth of the strongest join the spins only into chains. The Monte Carlo's figure then rests on what little holds the order together, and on the shape of the sample that was simulated, so it isn't given as a value. Whether and where the real crystal orders would also depend on quantum fluctuations and on the anisotropy, which is left out."]}, "run_times": {"this_property": ["r²SCAN single point, 2 runs (22 atoms, 3×3×3 k-mesh, spin-polarised): 36 to 42 s each on 4 vCPUs (Intel Xeon).", "r²SCAN single point, 12 runs (44 atoms, spin-polarised): from 14 s to 52 s (both of those: 18 k-points) on 16 vCPUs (Intel Xeon), summing to 5.3 min.", "UppASD, classical Heisenberg Monte Carlo temperature scan with the model's ground state and spin waves (2 spins and 6 couplings per cell, supercells of some thousands of spins): 19 s on 16 vCPUs (AMD EPYC).", "Together these used 95 vCPU-minutes."]}}